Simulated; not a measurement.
{"formula": "La2ZnP4", "space_group": "P-4m2", "property": "plasma frequency and Fermi velocity", "method": {"name": "r²SCAN", "program": "The DFT code and BoltzTraP2 26.3.1", "known_error": "In our tests on 28 metals, its plasma frequencies missed the measured ones by 13% in the median and were mostly too high, most of all in the magnets Fe and FeSn, at 1.7 and 2.6 times the measured."}, "notes": ["BoltzTraP2 interpolated the bands from 15288 irreducible k-points. The sums over the Fermi surface are at 300 K, without spin–orbit coupling. The plasma frequency is Drude's, unscreened. All electrons are taken to have one mean free path λ, which isn't calculated. Correlations that make electrons heavier are left out."], "values": {"plasma_frequency_eV": 4.41, "rms_fermi_velocity_1e5_m_per_s": 8.7, "resistivity_times_mean_free_path_1e-16_ohm_m2": 26.4, "lowest_plasma_frequency_eV": 0.56, "highest_plasma_frequency_eV": 5.38, "resistivity_times_mean_free_path_along_best_axis_1e-16_ohm_m2": 17.7, "resistivity_times_mean_free_path_along_worst_axis_1e-16_ohm_m2": null}, "structure": {"cell": {"a": 3.843, "c": 10.328}, "sites": [["La", "2g", 0, 0.5, 0.2603], ["Zn", "1a", 0, 0, 0], ["P", "1c", 0.5, 0.5, 0.5], ["P", "1d", 0, 0, 0.5], ["P", "2g", 0, 0.5, 0.8588]], "relaxed_in": "r²SCAN", "starting_structure": "a guess, made by putting other elements into another crystal's structure, and relaxing or resizing it with learned potentials"}, "ground_state": {"method": "r²SCAN", "program": "dft", "energy_above_hull_meV_per_atom": 162, "magnetic_order": "none"}, "notes_on_the_results": {"notes": ["The plasma frequency is 5.38 eV in the ab plane and 0.56 along c, with a root mean square of 4.41. On their own k-mesh, these sums have 0.21 states per eV and atom at the Fermi level.", "The resistivity times λ is 17.7 × 10⁻¹⁶ Ω m² in the ab plane and 1000 along c, with a harmonic mean of 26.4. A product of over 999 isn't given as a value, since it is only rough, and the k-mesh's noise can make it far too low."]}, "run_times": {"this_property": ["r²SCAN single point with band energies, 2 runs (7 atoms, 294 k-points): 22 s (bands at 60 k-points) and 25 s (bands at 140 k-points) on 4 vCPUs (Intel Xeon).", "r²SCAN single point with band energies, 18 runs (7 atoms, 294 k-points): from 6 s (bands at 315 k-points) to 45 s (bands at 2,548 k-points) on 16 vCPUs (AMD EPYC), summing to 5.2 min.", "BoltzTraP2, band interpolation and Boltzmann transport, 5 runs (7 atoms, 4 bands): from 6 s (140 irreducible k-points) to 27 s (2,115 irreducible k-points) on 4 vCPUs (Intel Xeon), summing to 56 s.", "BoltzTraP2, band interpolation and Boltzmann transport, 2 runs (7 atoms, 4 bands): 2.7 min (5,700 irreducible k-points) and 27 min (15,288 irreducible k-points) on 32 vCPUs.", "Together these used 17 vCPU-hours."]}}